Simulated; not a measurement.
{"property": "segregation of a dopant, solute or vacancy to a planar fault", "host": "CdSe", "host_structure": "wurtzite", "fault": "I2 stacking fault on (0 0 0 1)", "guest": "Co on a site of Cd, neutral", "series": ["Guests on sites of Cd at the I2 stacking fault on (0 0 0 1) in wurtzite CdSe"], "definition": "A segregation energy is that of the cell with the guest at a site, less that with it at the reference, 13.7 Å from the fault's middle. A negative one means that the fault binds the guest. The record is for this charge alone, which needn't be the stable one.", "method": "r²SCAN, with plane waves and PAW, in a fixed periodic cell of 192 sites, in which the faults lie 28 Å apart and the guest 15.0 Å from its images. The learned potential PET-MAD, which knows no charge, relaxed 20 starts, with the guest or its neighbours pushed off each site. r²SCAN relaxed every atom, from each ideal site, shaken and without symmetry. The plane waves faded out smoothly about a cutoff of 510 eV, with Gaussian smearing of 0.01 eV, and energies are taken to zero width. The k-mesh was 2×2×1, shifted off Γ. The DFT code's search for lower electronic states ran on each final structure, and included magnetic ones. HSE06 and PBEsol repeated the main sites as single points on r²SCAN's structures, at 390 and 390 eV. The structures were scaled by 0.992 for PBEsol, which brings the pure host to that functional's own volume. There is no spin–orbit coupling, and no vibration or temperature. Neighbours are listed out to 3.24 Å, or to 1.22 times the nearest one's distance if that is more.", "known_errors": "No segregation energy has been checked against a measurement. Wider or longer cells moved ten guests' energies by 0.003 eV (3%) on average, and at most by 0.019. A search with about three times the starts, and harder shakes, changed one of 32 cases drawn at random by over 0.01 eV: an interstitial H, by 0.08. None of those guests had a lone pair.", "segregation_energy_on_the_site_nearest_the_fault's_middle_eV": {"r2SCAN": -0.016, "HSE06": -0.009, "PBEsol": -0.023}, "agreement": "A method is within 0.01 of zero, so the sign is unsure. They span 0.014, or 88% of their mean size.", "sites": [{"height_ang": 0.44, "segregation_energy_eV": {"r2SCAN": -0.016, "HSE06": -0.009, "PBEsol": -0.023}, "r2SCAN": {"without_the_guest": {"stacking": "cubic", "neighbours_ang": "4 Se at 2.657", "bader_charge_e": 0.82}, "neighbours_ang": "4 Se at 2.451", "move_off_the_site_ang": 0.01, "bader_charge_e": 0.86, "moment_muB": 2.49, "gap_on_a_mesh_that_misses_the_band_edges_eV": 1.73}}, {"height_ang": -3.1, "segregation_energy_eV": {"r2SCAN": -0.015, "HSE06": -0.011, "PBEsol": -0.022}, "r2SCAN": {"without_the_guest": {"stacking": "cubic", "neighbours_ang": "4 Se at 2.656", "bader_charge_e": 0.82}, "neighbours_ang": "4 Se at 2.452", "move_off_the_site_ang": 0.01, "bader_charge_e": 0.86, "moment_muB": 2.49, "gap_on_a_mesh_that_misses_the_band_edges_eV": 1.73}}, {"height_ang": 3.98, "segregation_energy_eV": {"r2SCAN": -0.002}, "r2SCAN": {"without_the_guest": {"stacking": "hexagonal", "neighbours_ang": "4 Se at 2.658", "bader_charge_e": 0.82}, "neighbours_ang": "3 Se at 2.452, 1 Se at 2.459", "move_off_the_site_ang": 0.0, "bader_charge_e": 0.86, "moment_muB": 2.49, "gap_on_a_mesh_that_misses_the_band_edges_eV": 1.73}}, {"height_ang": 11.06, "segregation_energy_eV": {"r2SCAN": 0.0}, "r2SCAN": {"without_the_guest": {"stacking": "hexagonal", "neighbours_ang": "4 Se at 2.657", "bader_charge_e": 0.83}, "neighbours_ang": "3 Se at 2.452, 1 Se at 2.459", "move_off_the_site_ang": 0.0, "bader_charge_e": 0.86, "moment_muB": 2.5, "gap_on_a_mesh_that_misses_the_band_edges_eV": 1.72}}, {"height_ang": -13.72, "role": "the reference", "stands_at_eV": 0.0, "r2SCAN": {"without_the_guest": {"stacking": "hexagonal", "neighbours_ang": "4 Se at 2.657", "bader_charge_e": 0.83}, "neighbours_ang": "3 Se at 2.452, 1 Se at 2.459", "move_off_the_site_ang": 0.0, "bader_charge_e": 0.86, "moment_muB": 2.5, "gap_on_a_mesh_that_misses_the_band_edges_eV": 1.72}}], "change_in_the_fault's_energy_for_each_percent_of_those_sites_mJ_per_m2": {"about": "It's an estimate for dilute guests spread at random, with no segregation. One part sums the energies on the 3 atomic planes of Cd nearest the fault, and is uncertain by about 0.1, from the reference alone. The other is from the fault's own stress, as each per cent changes the lattice by −0.094%, taken as alike along all axes.", "r2SCAN": -0.4, "its_parts": {"from_the_sites": -0.3, "from_the_lattice": -0.1}}, "relaxation_volume_at_the_reference_from_the_cell's_pressure_r2SCAN_ang3": -16.2, "clean_fault_r2SCAN": {"energy_mJ_per_m2": 1.8, "expansion_along_the_normal_ang": 0.001, "volume_for_each_site_ang3": 28.87}, "perfect_crystal_r2SCAN": {"space_group": "P6_3mc (186)", "unstrained_cell_to_which_the_indices_refer": {"a_ang": 4.34, "b_ang": 4.34, "c_ang": 7.078, "alpha": 90.0, "beta": 90.0, "gamma": 120.0}, "bulk_modulus_at_fixed_shape_and_sites_GPa": 51, "unstrained_gap_eV": 1.11}, "structures_r2SCAN": {"about": "The atoms are those nearest the guest, in Å from it, with z along the fault's normal.", "cell_ang": [[13.02, -7.517, 0.0], [0.0, 15.034, 0.0], [-2.17, -1.253, 28.314]], "at_a_height_of_0.44_ang": ["Co 0.000 0.000 0.000", "Se 0.000 -0.001 2.449", "Se -2.003 -1.157 -0.812", "Se 0.000 2.314 -0.813", "Se 2.004 -1.157 -0.813", "Cd -2.136 1.231 3.480", "Cd 2.135 1.231 3.480", "Cd -0.001 -2.466 3.480", "Cd -2.136 -1.233 -3.481", "Cd 0.000 2.467 -3.482", "Cd 2.136 -1.233 -3.482", "Cd -4.277 -0.001 -0.010", "Cd -2.139 3.705 -0.011", "Cd 2.139 3.705 -0.011", "Cd 4.278 -0.001 -0.010", "Cd -2.140 -3.705 -0.010", "Cd 2.139 -3.705 -0.010"], "at_the_reference": ["Co 0.000 0.000 0.000", "Se 2.005 1.157 -0.807", "Se 0.000 -2.315 -0.807", "Se -2.005 1.157 -0.808", "Se 0.001 0.000 2.459", "Cd 2.136 1.232 -3.477", "Cd 0.001 -2.468 -3.476", "Cd -2.137 1.234 -3.477", "Cd -2.131 1.232 3.491", "Cd 2.134 1.231 3.491", "Cd 0.001 -2.463 3.491", "Cd -2.136 3.706 -0.002", "Cd 2.136 3.706 -0.002", "Cd 4.278 -0.004 -0.002", "Cd -2.141 -3.703 -0.002", "Cd 2.142 -3.703 -0.002", "Cd -4.278 -0.003 -0.002", "Se 0.000 -0.001 -4.443"]}, "run_times": ["r²SCAN relaxation of the perfect crystal, in the DFT code (4 atoms): 20 s on 8 vCPUs (AMD EPYC).", "r²SCAN relaxation of a fault, with single points of it and of the perfect crystal, in the DFT code (16 atoms): 119 s on 16 vCPUs (Intel Xeon).", "a search of a guest's sites and forms on the learned potential PET-MAD (192 atoms): 70 s on 16 vCPUs (Intel Xeon).", "r²SCAN runs of the wide cell without a guest, in the DFT code, 2 runs (192 atoms): 322 to 441 s each on 16 vCPUs (Intel Xeon).", "r²SCAN relaxation and single point of a guest at one site, in the DFT code, 5 runs (192 atoms): 1,752 to 6,151 s each on 16 vCPUs (AMD EPYC, Intel Xeon).", "HSE06 single points on r²SCAN's structures, in the DFT code (192 atoms): 180 s on one H100.", "PBEsol search for the perfect crystal's volume, in the DFT code (4 atoms): 10 s on 8 vCPUs (Intel Xeon).", "PBEsol single points on r²SCAN's structures, in the DFT code, 3 runs (192 atoms): 612 to 899 s each on 16 vCPUs (Intel Xeon 6975P-C, Intel Xeon Platinum 8375C)."]}